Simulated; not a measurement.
{"series": "On metals with an adatom, a metal atom takes 2 CH₃COO", "what_changes": "the surface", "about": "These values are gathered from the members' own records, and the series may have further members that aren't given here. A pair of members is compared in the methods that have both. The methods disagree on it if two put it in opposite orders, each by more than any stated margin, and it's otherwise too close to tell if one is within that margin. Signs are counted likewise. A percentage is null where the mean size is within the margin. Agreement between methods doesn't show that they're right.", "quantities": [{"quantity": "the energy to take up the last ligand from its acid, in eV", "methods_and_checks": ["A model of a step in thermal atomic layer etching. Materials and reagents are varied systematically, so this pair needn't be a known or workable etch. Each value is the energy of its equation's right side less the left, so a large positive one is a very unfavourable step. What isn't in square brackets is a gas. Each gas is the one written molecule, though some would condense or form dimers, as those of Al and Ga do strongly. Plane-wave PAW DFT, with no zero-point terms. Learned potentials proposed the structures, r²SCAN+rVV10 converged them, and any other method is a single point on those. RPBE has no dispersion term, so can put a state that dispersion binds, as it does a large adsorbed molecule, far too high. This sort of step hasn't been checked against measurements on surfaces."], "members": [{"member": "Co(0001) with an adatom", "note": "[Co with 1 CH₃COO] + CH₃COOH → [Co with 2 CH₃COO] + 0.5 H₂.", "r²SCAN+rVV10": -1.66, "rev-vdW-DF2": -1.12, "RPBE": -0.19}, {"member": "Cu(111) with an adatom", "note": "[Cu with 1 CH₃COO] + CH₃COOH → [Cu with 2 CH₃COO] + 0.5 H₂.", "r²SCAN+rVV10": -0.93, "rev-vdW-DF2": -0.53, "RPBE": 0.43}, {"member": "Fe(110) with an adatom", "note": "[Fe with 1 CH₃COO] + CH₃COOH → [Fe with 2 CH₃COO] + 0.5 H₂. By a learned potential, the surface with 2 CH₃COO on its Fe atom is metastable by about 0.6 eV. Its own record lists a doubt.", "r²SCAN+rVV10": -2.11, "rev-vdW-DF2": -1.66, "RPBE": -0.79}, {"member": "Ni(111) with an adatom", "note": "[Ni with 1 CH₃COO] + CH₃COOH → [Ni with 2 CH₃COO] + 0.5 H₂. Its own record lists a doubt.", "r²SCAN+rVV10": -1.45, "rev-vdW-DF2": -0.74, "RPBE": 0.2}], "agreement": {"margin": 0.03, "rev-vdW-DF2 against r²SCAN+rVV10": {"on_each_member's_sign": {"agree": 4, "disagree": 0}, "on_each_pair's_order": {"agree": 6, "disagree": 0}, "mean_difference": 0.525, "mean_absolute_difference_as_percent_of_the_mean_size": 34.1, "mean_absolute_difference_in_changes_between_members_as_percent_of_their_mean_size": 27.2}, "RPBE against r²SCAN+rVV10": {"on_each_member's_sign": {"agree": 2, "disagree": 2}, "on_each_pair's_order": {"agree": 6, "disagree": 0}, "mean_difference": 1.45, "mean_absolute_difference_as_percent_of_the_mean_size": 94.3, "mean_absolute_difference_in_changes_between_members_as_percent_of_their_mean_size": 29.3}}}, {"quantity": "the energy for the atom to leave with its ligands, in eV", "methods_and_checks": ["A model of a step in thermal atomic layer etching. Materials and reagents are varied systematically, so this pair needn't be a known or workable etch. Each value is the energy of its equation's right side less the left, so a large positive one is a very unfavourable step. What isn't in square brackets is a gas. Each gas is the one written molecule, though some would condense or form dimers, as those of Al and Ga do strongly. Plane-wave PAW DFT, with no zero-point terms. Learned potentials proposed the structures, r²SCAN+rVV10 converged them, and any other method is a single point on those. RPBE has no dispersion term, so can put a state that dispersion binds, as it does a large adsorbed molecule, far too high. This sort of step hasn't been checked against measurements on surfaces."], "members": [{"member": "Co(0001) with an adatom", "note": "[Co with 2 CH₃COO] → [flat surface] + Co(CH₃COO)₂. In r²SCAN+rVV10 another spin of Co(CH₃COO)₂ lies within 0.3 eV, which the other methods didn't calculate and may prefer.", "r²SCAN+rVV10": 3.81, "rev-vdW-DF2": 3.29, "RPBE": 1.41}, {"member": "Cu(111) with an adatom", "note": "[Cu with 2 CH₃COO] → [flat surface] + Cu(CH₃COO)₂.", "r²SCAN+rVV10": 2.7, "rev-vdW-DF2": 2.23, "RPBE": 0.57}, {"member": "Ni(111) with an adatom", "note": "[Ni with 2 CH₃COO] → [flat surface] + Ni(CH₃COO)₂. In r²SCAN+rVV10 another spin of Ni(CH₃COO)₂ lies within 0.3 eV, which the other methods didn't calculate and may prefer. Its own record lists a doubt.", "r²SCAN+rVV10": 3.12, "rev-vdW-DF2": 2.25, "RPBE": 0.71}]}, {"quantity": "the energy of the whole removal from this site, in eV", "methods_and_checks": ["A model of a step in thermal atomic layer etching. Materials and reagents are varied systematically, so this pair needn't be a known or workable etch. Each value is the energy of its equation's right side less the left, so a large positive one is a very unfavourable step. What isn't in square brackets is a gas. Each gas is the one written molecule, though some would condense or form dimers, as those of Al and Ga do strongly. Plane-wave PAW DFT, with no zero-point terms. Learned potentials proposed the structures, r²SCAN+rVV10 converged them, and any other method is a single point on those. RPBE has no dispersion term, so can put a state that dispersion binds, as it does a large adsorbed molecule, far too high. This sort of step hasn't been checked against measurements on surfaces."], "members": [{"member": "Co(0001) with an adatom", "note": "[surface] + 2 CH₃COOH → [flat surface] + Co(CH₃COO)₂ + H₂. In r²SCAN+rVV10 another spin of Co(CH₃COO)₂ lies within 0.3 eV, which the other methods didn't calculate and may prefer.", "r²SCAN+rVV10": 0.31, "rev-vdW-DF2": 0.84, "RPBE": 0.68}, {"member": "Cu(111) with an adatom", "note": "[surface] + 2 CH₃COOH → [flat surface] + Cu(CH₃COO)₂ + H₂.", "r²SCAN+rVV10": 0.56, "rev-vdW-DF2": 0.82, "RPBE": 0.74}, {"member": "Ni(111) with an adatom", "note": "[surface] + 2 CH₃COOH → [flat surface] + Ni(CH₃COO)₂ + H₂. In r²SCAN+rVV10 another spin of Ni(CH₃COO)₂ lies within 0.3 eV, which the other methods didn't calculate and may prefer. Its own record lists a doubt.", "r²SCAN+rVV10": -0.05, "rev-vdW-DF2": 0.23, "RPBE": 0.3}]}, {"quantity": "the energy of the whole removal from the bulk crystal, in eV", "methods_and_checks": ["A model of a step in thermal atomic layer etching. Materials and reagents are varied systematically, so this pair needn't be a known or workable etch. Each value is the energy of its equation's right side less the left, so a large positive one is a very unfavourable step. What isn't in square brackets is a gas. Each gas is the one written molecule, though some would condense or form dimers, as those of Al and Ga do strongly. Plane-wave PAW DFT, with no zero-point terms. Learned potentials proposed the structures, r²SCAN+rVV10 converged them, and any other method is a single point on those. RPBE has no dispersion term, so can put a state that dispersion binds, as it does a large adsorbed molecule, far too high. This sort of step hasn't been checked against measurements on surfaces."], "members": [{"member": "Co(0001) with an adatom", "note": "[Co's share of the crystal] + 2 CH₃COOH → Co(CH₃COO)₂ + H₂. In r²SCAN+rVV10 another spin of Co(CH₃COO)₂ lies within 0.3 eV, which the other methods didn't calculate and may prefer. It doesn't depend on the face.", "r²SCAN+rVV10": 1.16, "rev-vdW-DF2": 1.91, "RPBE": 1.52}, {"member": "Cu(111) with an adatom", "note": "[Cu's share of the crystal] + 2 CH₃COOH → Cu(CH₃COO)₂ + H₂. It doesn't depend on the face.", "r²SCAN+rVV10": 1.53, "rev-vdW-DF2": 1.64, "RPBE": 1.46}, {"member": "Ni(111) with an adatom", "note": "[Ni's share of the crystal] + 2 CH₃COOH → Ni(CH₃COO)₂ + H₂. In r²SCAN+rVV10 another spin of Ni(CH₃COO)₂ lies within 0.3 eV, which the other methods didn't calculate and may prefer. It doesn't depend on the face. Its own record lists a doubt.", "r²SCAN+rVV10": 1.25, "rev-vdW-DF2": 1.37, "RPBE": 1.3}]}]}